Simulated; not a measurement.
{"formula": "Ti3SiC", "space_group": "Pnma", "property": "Bader charges", "method": {"name": "r²SCAN, with Bader's analysis of the density", "program": "our DFT code", "known_error": "In our tests on over 100 crystals, our DFT code's and VASP's mean charges of an element differed by 0.01 e in the median, and by about 0.3 e at most, in perchlorates, where our DFT code's match a calculation with all the electrons."}, "notes": ["Sites are numbered by element in the order of the structure's list, and are given only where an element's atoms differ by 0.05 e or more.", "A Bader charge is not an oxidation state: in a salt it's usually smaller, and in an alloy it also counts how the atoms share the space.", "Our own script averages the atoms' charges, and gives any maximum of the density on a bond between two like atoms of a non-metal or metalloid to those atoms.", "Electrons between the atoms, as in an electride, count as an atom's unless the density has a maximum there."], "values": {"mean_charges_e": {"Ti": 1.32, "Si": -1.89, "C": -2.07}, "charges_of_unlike_sites_e": {"Ti1": 1.41, "Ti2": 1.3, "Ti3": 1.25}, "mean_basin_volumes_Å3": {"Ti": 10.4, "Si": 22.9, "C": 13.0}}, "structure": {"cell": {"a": 7.21, "b": 3.155, "c": 11.811}, "sites": [["Ti", "4c", 0.0236, 0.25, 0.1039], ["Ti", "4c", 0.1671, 0.25, 0.5016], ["Ti", "4c", 0.2955, 0.25, 0.7913], ["Si", "4c", 0.4186, 0.25, 0.1725], ["C", "4c", 0.1575, 0.25, 0.9457]], "relaxed_in": "r²SCAN", "starting_structure": "a guess, made by putting other elements into another crystal's structure, and relaxing or resizing it with learned potentials"}, "ground_state": {"method": "r²SCAN", "program": "our DFT code", "energy_above_hull_meV_per_atom": 0, "magnetic_order": "none"}, "run_times": {"this_property": ["Our DFT code, r²SCAN single point with Bader charges (20 atoms, 330 k-points): 17 s on 16 vCPUs (AMD EPYC)."]}}